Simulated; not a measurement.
{"subject": "Diffusion of P along the (10-11)[1-210] symmetric tilt boundary of Ru (hcp)", "series": ["Solutes and the host's own atoms diffusing along the (10-11)[1-210] symmetric tilt boundary of Ru (hcp), in which the moving element changes", "Diffusion of P along grain boundaries of Ru (hcp), in which the boundary changes", "Diffusion of P along the (10-11)[1-210] symmetric tilt boundary of metals, in which the host changes"], "method": "Plane-wave PAW r²SCAN, at a cutoff of 450 eV, with no spin–orbit coupling, zero-point energy, tunnelling or entropy. The periodic cell has 140 sites and one defect, 8.3 Å from its images. Its size is fixed, as are the atoms at its second boundary, 14.4 Å away. The perfect crystal's cell has 96 sites, and meshes that are about as dense. A learned potential proposed the defect's forms and the hops between them, some of several atoms at once, within about 4.5 Å of the boundary. An optimiser of ours then relaxed on r²SCAN's forces the forms that might be lowest, and the forms and saddles of the lowest routes, aiming at 0.03 eV/Å, on 6 k-points and with a Gaussian smearing of 0.25 eV. Those runs had no spin. It passed by those of the host's hops that the potential, corrected by the case's DFT results, put about 0.3 eV or more under their route's top. Hops in which atoms pass from site to site in a ring round the cell were left out. Each relaxed hop was traced from end to end, in steps that move no atom by more than about 1 Å, so a short one may have no points but its ends and its top. No frequencies were calculated. Each energy is a single point on 29 k-points, with a search for lower electronic states, extrapolated from a smearing of 0.15 eV. There the program solves a few k-points and interpolates to the rest, and the search's trials take a coarser mesh. The other methods are such single points on r²SCAN's deciding structures, on 29 k-points, scaled to their own volume of Ru: PBEsol (360 eV, lengths × 0.9954) and RPBE (360 eV, lengths × 1.0116). Lengths, charges and moments are r²SCAN's. A route is a chain of hops that carries P on without end, at least partly along the named direction, and its migration barrier is its highest point over that defect's lowest form. A guest and its vacancy or extra atom travel together, within about half the cell's width, so routes on which they part are left out. Each activation energy counts from the lowest state in its own cell, so where the boundary binds the mover it can have a higher one than the crystal and still carry more. An activation energy adds the cost of forming that defect from the lowest state of P in the same cell, with the host's atoms taken from or given to the perfect crystal.", "known_errors": "In random cases without a gap, a second search, twice as hard and on another potential, changed the easiest direction's value by 0.03 eV on average (2% of the mean value), and by over 0.1 eV in 4 of 32, and the other direction's by 0.02 eV on average (1% of the mean value), and by over 0.1 eV in 3 of 32. In tests, mostly of metals' grain boundaries, a new search in a cell of about twice the area changed the easiest direction's value by 0.15 eV on average (8% of the mean value), and by over 0.1 eV in 7 of 12, and the other direction's by 0.13 eV on average (6% of the mean value), and by over 0.1 eV in 3 of 11. One ordered boundary or interface at 0 K isn't a real one, which is more disordered and has many routes.", "lab_check": "This sort missed its lab check, of activation energies in metals. Differences between guests in one metal were off by 0.41 eV, or 148% of their measured size. Differences between metals' self-diffusion were off by 0.50 eV, or 54% of their measured size. Most guests' measurements are of the triple product, which includes segregation, and were compared with the route's top over the guest in the perfect crystal. The median of three of our higher-energy boundaries stood for a polycrystal. Each was taken in its easiest direction, though a real polycrystal needs the harder ones too.", "clean_boundary": {"method": "r²SCAN", "crystal": "hcp", "disorientation_deg": 57.59, "energy_J_m2": 0.591, "excess_volume_A": 0.06, "work_of_separation_J_m2": 5.73, "roomiest_hole_radius_A": 1.89, "roomiest_hole_radius_in_the_bulk_A": 1.89, "repeat_in_coincidence_cells": 1, "found_by": "A search of 1,969 trials on interatomic potentials, ranked by the learned PET-MAD, varied the grains' slide, the boundary's number of atoms and its repeat, at the crystal's composition. r²SCAN relaxed the lowest candidates, and this is the lowest of those that ended soundly, or the simplest that ties with it."}, "in_the_perfect_crystal": [{"defect": "P on a site", "searched": {"PET-MAD": {"starts": 5, "forms": 1}, "r²SCAN": {"forms": 1}}, "forms": [{"form": "A", "P": {"neighbours_A": {"Ru": [2.63, 2.63, 2.63, 2.63, 2.63, 2.64, 2.71, 2.72, 2.72, 2.72, 2.73, 2.73]}, "next_atom_beyond_those_A": 3.78, "Voronoi_volume_A3": 13.5, "from_the_nearest_Ru_site_A": 0.01, "Bader_charge_e": -0.37}, "over_the_lowest_form_eV": {"r²SCAN": 0.0}}], "lowest_form_over_the_lowest_state_of_P_here_eV": {"r²SCAN": 0.0, "PBEsol": 0.0, "RPBE": 0.0}}, {"defect": "P in place of Ru, with one Ru vacancy", "searched": {"PET-MAD": {"starts": 40, "forms": 12, "paths": 40}, "r²SCAN": {"forms": 3, "paths": 2, "further_tops_looked_at": 1}}, "forms": [{"form": "A", "P": {"neighbours_A": {"Ru": [2.57, 2.57, 2.58, 2.58, 2.66, 2.69, 2.69, 2.72, 2.72, 2.81, 2.81]}, "next_atom_beyond_those_A": 3.72, "Voronoi_volume_A3": 14.6, "from_the_nearest_Ru_site_A": 0.11, "Bader_charge_e": -0.38}, "emptiest_Ru_site_before_it_was_emptied": {"neighbours_A": {"Ru": [2.64, 2.64, 2.64, 2.64, 2.64, 2.64, 2.7, 2.7, 2.7, 2.7, 2.7, 2.7]}, "next_atom_beyond_those_A": 3.78, "Voronoi_volume_A3": 13.5}, "nearest_atom_to_that_site_now_A": 2.54, "P_to_that_A": 2.54, "over_the_lowest_form_eV": {"r²SCAN": 0.0}}, {"form": "B", "P": {"neighbours_A": {"Ru": [2.31, 2.32, 2.32, 2.32]}, "next_atom_beyond_those_A": 3.02, "Voronoi_volume_A3": 16.4, "from_the_nearest_Ru_site_A": 1.31, "Bader_charge_e": -0.11}, "emptiest_Ru_site_before_it_was_emptied": {"neighbours_A": {"Ru": [2.64, 2.64, 2.64, 2.64, 2.64, 2.64, 2.7, 2.7, 2.7, 2.7, 2.7, 2.7]}, "next_atom_beyond_those_A": 3.78, "Voronoi_volume_A3": 13.5}, "nearest_atom_to_that_site_now_A": 1.33, "P_to_that_A": 1.33, "over_the_lowest_form_eV": {"r²SCAN": 0.08}}, {"form": "C", "P": {"neighbours_A": {"Ru": [2.57, 2.58, 2.59, 2.59, 2.59, 2.6, 2.69, 2.7, 2.75, 2.85, 2.86]}, "next_atom_beyond_those_A": 3.66, "Voronoi_volume_A3": 14.4, "from_the_nearest_Ru_site_A": 0.16, "Bader_charge_e": -0.39}, "emptiest_Ru_site_before_it_was_emptied": {"neighbours_A": {"Ru": [2.64, 2.64, 2.64, 2.64, 2.64, 2.64, 2.7, 2.7, 2.7, 2.7, 2.7, 2.7]}, "next_atom_beyond_those_A": 3.78, "Voronoi_volume_A3": 13.5}, "nearest_atom_to_that_site_now_A": 2.61, "P_to_that_A": 2.71, "over_the_lowest_form_eV": {"r²SCAN": 0.09}}], "lowest_form_over_the_lowest_state_of_P_here_eV": {"r²SCAN": 2.3, "PBEsol": 2.54, "RPBE": 2.17}, "main_hops": [{"hop": 1, "between_forms": ["A", "B"], "atoms_that_move_A": [["P", 1.21]], "P_at_the_top": {"neighbours_A": {"Ru": [2.35, 2.35, 2.35, 2.35]}, "next_atom_beyond_those_A": 2.86, "Voronoi_volume_A3": 16.2, "Bader_charge_e": -0.17}, "top_over_its_two_ends_eV": {"r²SCAN": [0.1, 0.02]}, "top_over_the_lowest_form_eV": {"r²SCAN": 0.1}}, {"hop": 2, "between_forms": ["A", "C"], "atoms_that_move_A": [["Ru", 2.57]], "Ru_at_the_top": {"neighbours_A": {"P": [2.25], "Ru": [2.42, 2.54, 2.72, 2.74, 2.82]}, "next_atom_beyond_those_A": 2.93, "Voronoi_volume_A3": 17.3, "Bader_charge_e": 0.05}, "top_over_its_two_ends_eV": {"r²SCAN": [1.32, 1.23]}, "top_over_the_lowest_form_eV": {"r²SCAN": 1.32}}], "lowest_route_in_any_direction": {"hops_in_a_repeat": 8, "repeat_A": 4.26, "highest_hop": 2, "migration_barrier_eV": {"r²SCAN": 1.32, "PBEsol": 1.42, "RPBE": 1.18}}}, {"defect": "P as an interstitial, or on a site beside an interstitial Ru atom", "searched": {"PET-MAD": {"starts": 87, "forms": 15, "paths": 246}, "r²SCAN": {"forms": 2, "paths": 1, "further_tops_looked_at": 11}}, "forms": [{"form": "A", "P": {"neighbours_A": {"Ru": [2.13, 2.13, 2.13, 2.13, 2.13, 2.13]}, "next_atom_beyond_those_A": 3.34, "Voronoi_volume_A3": 9.7, "from_the_nearest_Ru_site_A": 1.89, "Bader_charge_e": 0.13}, "over_the_lowest_form_eV": {"r²SCAN": 0.0}}], "lowest_form_over_the_lowest_state_of_P_here_eV": {"r²SCAN": 3.06, "PBEsol": 3.37, "RPBE": 2.77}, "main_hops": [{"hop": 1, "between_forms": ["A", "A"], "atoms_that_move_A": [["P", 2.71]], "P_at_the_top": {"neighbours_A": {"Ru": [2.04, 2.07, 2.07, 2.17]}, "next_atom_beyond_those_A": 2.85, "Voronoi_volume_A3": 11.5, "Bader_charge_e": 0.52}}], "lowest_route_in_any_direction": {"hops_in_a_repeat": 1, "repeat_A": 2.7, "highest_hop": 1}}], "at_the_boundary": [{"defect": "P on a site", "searched": {"PET-MAD": {"starts": 22, "forms": 6}, "r²SCAN": {"forms": 1}}, "forms": [{"form": "A", "P": {"height_A": 0.0, "neighbours_A": {"Ru": [2.45, 2.46, 2.57, 2.59, 2.59, 2.59, 2.59, 2.66, 2.66, 2.71, 2.71]}, "next_atom_beyond_those_A": 3.71, "Voronoi_volume_A3": 12.7, "from_the_nearest_Ru_site_A": 0.08, "Bader_charge_e": -0.37}, "over_the_lowest_form_eV": {"r²SCAN": 0.0}}], "lowest_form_over_the_lowest_state_of_P_here_eV": {"r²SCAN": 0.0, "PBEsol": 0.0, "RPBE": 0.0}}, {"defect": "P in place of Ru, with one Ru vacancy", "searched": {"PET-MAD": {"starts": 134, "forms": 107, "paths": 327}, "r²SCAN": {"forms": 9, "paths": 9, "further_tops_looked_at": 5}}, "forms": [{"form": "A", "P": {"height_A": 0.0, "neighbours_A": {"Ru": [2.42, 2.42, 2.55, 2.56, 2.56, 2.61, 2.61, 2.61, 2.64, 2.73]}, "next_atom_beyond_those_A": 3.65, "Voronoi_volume_A3": 13.3, "from_the_nearest_Ru_site_A": 0.11, "Bader_charge_e": -0.38}, "emptiest_Ru_site_before_it_was_emptied": {"height_A": 0.0, "neighbours_A": {"Ru": [2.53, 2.53, 2.61, 2.61, 2.61, 2.61, 2.62, 2.62, 2.62, 2.7, 2.7]}, "next_atom_beyond_those_A": 3.7, "Voronoi_volume_A3": 13.0}, "nearest_atom_to_that_site_now_A": 2.41, "P_to_that_A": 2.79, "over_the_lowest_form_eV": {"r²SCAN": 0.0}}, {"form": "B", "P": {"height_A": 0.01, "neighbours_A": {"Ru": [2.43, 2.45, 2.56, 2.57, 2.59, 2.62, 2.66, 2.66, 2.66, 2.7, 2.71]}, "next_atom_beyond_those_A": 3.7, "Voronoi_volume_A3": 12.7, "from_the_nearest_Ru_site_A": 0.06, "Bader_charge_e": -0.37}, "emptiest_Ru_site_before_it_was_emptied": {"height_A": 2.28, "neighbours_A": {"Ru": [2.53, 2.61, 2.63, 2.63, 2.68, 2.68, 2.68, 2.68, 2.7, 2.7, 2.89, 2.89]}, "next_atom_beyond_those_A": 3.7, "Voronoi_volume_A3": 13.7}, "nearest_atom_to_that_site_now_A": 2.39, "P_to_that_A": 4.57, "over_the_lowest_form_eV": {"r²SCAN": 0.79}}, {"form": "C", "P": {"height_A": 0.0, "neighbours_A": {"Ru": [2.59, 2.59, 2.59, 2.59, 2.69, 2.7, 2.72, 2.73, 3.01, 3.01, 3.01, 3.01]}, "next_atom_beyond_those_A": 3.63, "Voronoi_volume_A3": 15.2, "from_the_nearest_Ru_site_A": 0.18, "Bader_charge_e": -0.36}, "emptiest_Ru_site_before_it_was_emptied": {"height_A": 0.0, "neighbours_A": {"Ru": [2.53, 2.53, 2.61, 2.61, 2.61, 2.61, 2.62, 2.62, 2.62, 2.7, 2.7]}, "next_atom_beyond_those_A": 3.7, "Voronoi_volume_A3": 13.0}, "nearest_atom_to_that_site_now_A": 2.41, "P_to_that_A": 2.45, "over_the_lowest_form_eV": {"r²SCAN": 1.43}}, {"form": "D", "P": {"height_A": 0.62, "neighbours_A": {"Ru": [2.38, 2.46, 2.51, 2.57, 2.59, 2.6, 2.67, 2.92]}, "next_atom_beyond_those_A": 3.21, "Voronoi_volume_A3": 15.5, "from_the_nearest_Ru_site_A": 0.63, "Bader_charge_e": -0.31}, "emptiest_Ru_site_before_it_was_emptied": {"height_A": 1.88, "neighbours_A": {"Ru": [2.61, 2.61, 2.61, 2.67, 2.68, 2.68, 2.7, 2.7, 2.72, 2.72, 2.72, 2.72]}, "next_atom_beyond_those_A": 3.76, "Voronoi_volume_A3": 13.6}, "nearest_atom_to_that_site_now_A": 2.32, "P_to_that_A": 2.32, "over_the_lowest_form_eV": {"r²SCAN": 1.64}}, {"form": "E", "P": {"height_A": 0.49, "neighbours_A": {"Ru": [2.49, 2.49, 2.5, 2.51, 2.53, 2.55, 2.68, 2.77, 2.84]}, "next_atom_beyond_those_A": 3.16, "Voronoi_volume_A3": 14.3, "from_the_nearest_Ru_site_A": 0.5, "Bader_charge_e": -0.35}, "emptiest_Ru_site_before_it_was_emptied": {"height_A": 2.28, "neighbours_A": {"Ru": [2.53, 2.61, 2.63, 2.63, 2.68, 2.68, 2.68, 2.68, 2.7, 2.7, 2.89, 2.89]}, "next_atom_beyond_those_A": 3.7, "Voronoi_volume_A3": 13.7}, "nearest_atom_to_that_site_now_A": 2.37, "P_to_that_A": 3.25, "over_the_lowest_form_eV": {"r²SCAN": 1.69}}], "lowest_form_over_the_lowest_state_of_P_here_eV": {"r²SCAN": 1.65, "PBEsol": 1.83, "RPBE": 1.56}, "main_hops": [{"hop": 1, "between_forms": ["A", "A"], "atoms_that_move_A": [["P", 2.88]], "P_at_the_top": {"height_A": 0.0, "neighbours_A": {"Ru": [2.24, 2.24, 2.24]}, "next_atom_beyond_those_A": 2.75, "Voronoi_volume_A3": 15.0, "Bader_charge_e": -0.09}, "top_over_its_two_ends_eV": {"r²SCAN": [0.15, 0.15]}, "top_over_the_lowest_form_eV": {"r²SCAN": 0.15}}, {"hop": 2, "between_forms": ["one that isn't listed", "B"], "atoms_that_move_A": [["Ru", 2.53]], "Ru_at_the_top": {"height_A": 1.92, "neighbours_A": {"Ru": [2.48, 2.49, 2.55, 2.58, 2.8, 2.89, 2.9, 3.04, 3.08]}, "next_atom_beyond_those_A": 3.14, "Voronoi_volume_A3": 17.0, "Bader_charge_e": 0.04}, "top_over_the_lowest_form_eV": {"r²SCAN": 2.03}}, {"hop": 3, "between_forms": ["B", "B"], "atoms_that_move_A": [["Ru", 2.63]], "Ru_at_the_top": {"height_A": 2.1, "neighbours_A": {"Ru": [2.43, 2.54, 2.54, 2.55, 2.59, 2.66, 2.66, 2.72]}, "next_atom_beyond_those_A": 3.38, "Voronoi_volume_A3": 16.2, "Bader_charge_e": 0.06}, "top_over_its_two_ends_eV": {"r²SCAN": [1.29, 1.29]}, "top_over_the_lowest_form_eV": {"r²SCAN": 2.08}}, {"hop": 4, "between_forms": ["E", "D"], "atoms_that_move_A": [["Ru", 2.63], ["P", 1.11]], "P_at_the_top": {"height_A": 0.37, "neighbours_A": {"Ru": [2.44, 2.51, 2.52, 2.53, 2.58, 2.59, 2.62, 2.63, 2.78, 2.8, 3.05]}, "next_atom_beyond_those_A": 3.27, "Voronoi_volume_A3": 13.3, "Bader_charge_e": -0.34}, "top_over_its_two_ends_eV": {"r²SCAN": [0.68, 0.73]}, "top_over_the_lowest_form_eV": {"r²SCAN": 2.37}}, {"hop": 5, "between_forms": ["one that isn't listed", "one that isn't listed"], "atoms_that_move_A": [["Ru", 2.75]], "Ru_at_the_top": {"height_A": 0.88, "neighbours_A": {"P": [2.29], "Ru": [2.48, 2.55, 2.66, 2.66, 2.85]}, "next_atom_beyond_those_A": 3.05, "Voronoi_volume_A3": 17.5, "Bader_charge_e": 0.06}, "top_over_the_lowest_form_eV": {"r²SCAN": 2.4}}, {"hop": 6, "between_forms": ["C", "D"], "atoms_that_move_A": [["Ru", 2.41]], "Ru_at_the_top": {"height_A": 0.59, "neighbours_A": {"P": [2.23], "Ru": [2.45, 2.51, 2.64, 2.73, 2.8]}, "next_atom_beyond_those_A": 3.02, "Voronoi_volume_A3": 17.0, "Bader_charge_e": 0.04}, "top_over_its_two_ends_eV": {"r²SCAN": [0.81]}, "top_over_the_lowest_form_eV": {"r²SCAN": 2.45}}], "lowest_route_along_[1-210]": {"hops_in_a_repeat": 6, "repeat_A": {"[1-210]": 2.7, "[10-1-2]": 0.0}, "highest_hop": 3, "migration_barrier_eV": {"r²SCAN": 2.08, "PBEsol": 2.16, "RPBE": 1.93}}, "lowest_route_along_[10-1-2]": {"hops_in_a_repeat": 8, "repeat_A": {"[1-210]": 1.35, "[10-1-2]": 4.86}, "highest_hop": 6, "migration_barrier_eV": {"r²SCAN": 2.45, "PBEsol": 2.6, "RPBE": 2.24}}}, {"defect": "P as an interstitial, or on a site beside an interstitial Ru atom", "searched": {"PET-MAD": {"starts": 129, "forms": 26, "paths": 147}, "r²SCAN": {"forms": 2, "paths": 4, "further_tops_looked_at": 5}}, "forms": [{"form": "A", "P": {"height_A": 1.34, "neighbours_A": {"Ru": [2.08, 2.19, 2.19, 2.22, 2.22]}, "next_atom_beyond_those_A": 2.74, "Voronoi_volume_A3": 11.0, "from_the_nearest_Ru_site_A": 1.34, "Bader_charge_e": 0.13}, "over_the_lowest_form_eV": {"r²SCAN": 0.0}}, {"form": "B", "P": {"height_A": 2.74, "neighbours_A": {"Ru": [2.1, 2.11, 2.16, 2.27, 2.36, 2.45]}, "next_atom_beyond_those_A": 2.68, "Voronoi_volume_A3": 10.6, "from_the_nearest_Ru_site_A": 1.45, "Bader_charge_e": 0.07}, "over_the_lowest_form_eV": {"r²SCAN": 1.26}}], "lowest_form_over_the_lowest_state_of_P_here_eV": {"r²SCAN": 1.97, "PBEsol": 2.21, "RPBE": 1.77}, "main_hops": [{"hop": 1, "between_forms": ["A", "A"], "atoms_that_move_A": [["P", 2.7]], "P_at_the_top": {"height_A": 1.13, "neighbours_A": {"Ru": [2.1, 2.1, 2.11, 2.22, 2.48]}, "next_atom_beyond_those_A": 2.91, "Voronoi_volume_A3": 11.8, "Bader_charge_e": 0.23}, "top_over_its_two_ends_eV": {"r²SCAN": [1.34, 1.34]}, "top_over_the_lowest_form_eV": {"r²SCAN": 1.34}}, {"hop": 2, "between_forms": ["A", "B"], "atoms_that_move_A": [["P", 2.81]], "P_at_the_top": {"height_A": 2.55, "neighbours_A": {"Ru": [2.04, 2.04, 2.04]}, "next_atom_beyond_those_A": 2.53, "Voronoi_volume_A3": 10.7, "Bader_charge_e": 0.41}, "top_over_its_two_ends_eV": {"r²SCAN": [2.6, 1.35]}, "top_over_the_lowest_form_eV": {"r²SCAN": 2.6}}], "lowest_route_along_[1-210]": {"hops_in_a_repeat": 1, "repeat_A": {"[1-210]": 2.7, "[10-1-2]": 0.0}, "highest_hop": 1, "migration_barrier_eV": {"r²SCAN": 1.34, "PBEsol": 1.4, "RPBE": 1.25}}, "lowest_route_along_[10-1-2]": {"hops_in_a_repeat": 2, "repeat_A": {"[1-210]": 1.35, "[10-1-2]": 4.86}, "highest_hop": 2, "migration_barrier_eV": {"r²SCAN": 2.6, "PBEsol": 2.67, "RPBE": 2.42}}}], "result": {"in the perfect crystal": {"carried_in_r²SCAN_by": "P in place of Ru, with one Ru vacancy", "activation_energy_eV": {"r²SCAN": 3.62, "PBEsol": 3.96, "RPBE": 3.35}}, "along [1-210]": {"carried_in_r²SCAN_by": "P as an interstitial, or on a site beside an interstitial Ru atom", "activation_energy_eV": {"r²SCAN": 3.32, "PBEsol": 3.61, "RPBE": 3.03}}, "along [10-1-2]": {"carried_in_r²SCAN_by": "P in place of Ru, with one Ru vacancy", "activation_energy_eV": {"r²SCAN": 4.1, "PBEsol": 4.43, "RPBE": 3.8}}, "segregation_energy_eV_negative_if_bound": {"r²SCAN": -1.13, "PBEsol": -1.14, "RPBE": -1.06}, "easiest_top_over_the_lowest_state_in_the_perfect_crystal_eV": {"r²SCAN": 2.19, "PBEsol": 2.48, "RPBE": 1.97}, "easiest_direction_less_the_perfect_crystal_eV": {"r²SCAN": -0.3, "PBEsol": -0.35, "RPBE": -0.33}, "agreement": "The methods agree on the sign. In r²SCAN, PBEsol and RPBE the activation energy is lower along the boundary. They span 0.05 eV, or 14% of the largest.", "with_the_segregation_energy_counted": {"about": "That difference plus the segregation energy is the change in the activation energy of the flux of P, while it's dilute and in equilibrium with the perfect crystal. A strongly bound one soon fills its sites, and then gains less.", "easiest_direction_less_the_perfect_crystal_eV": {"r²SCAN": -1.43, "PBEsol": -1.48, "RPBE": -1.38}, "agreement": "The methods agree on the sign. In r²SCAN, PBEsol and RPBE that flux has a lower activation energy along the boundary. They span 0.10 eV, or 7% of the largest."}, "log10_rates": {"about": "The common logarithm of (kT/h) exp(−E/kT), per second, with that activation energy as E. The prefactor is assumed, and entropies and correlation are left out, so it may be off by a few powers of ten.", "at_100_C": {"easiest direction": {"r²SCAN": -31.9, "PBEsol": -35.9, "RPBE": -28.0, "spread": 7.9}, "perfect crystal": {"r²SCAN": -36.0, "PBEsol": -40.6, "RPBE": -32.4, "spread": 8.2}}, "at_400_C": {"easiest direction": {"r²SCAN": -11.7, "PBEsol": -13.9, "RPBE": -9.5, "spread": 4.4}, "perfect crystal": {"r²SCAN": -14.0, "PBEsol": -16.5, "RPBE": -11.9, "spread": 4.6}}}}, "structures": {"of": "P as an interstitial, or on a site beside an interstitial Ru atom, at the boundary, relaxed in r²SCAN", "cell_A": [[6.7603, -4.8633, 0.0], [6.7603, 4.8633, 0.0], [0.0, 0.0, 28.8611]], "boundary_at_z_A": 14.43, "symbols": "Ru Ru Ru Ru Ru Ru Ru Ru Ru Ru Ru Ru Ru Ru Ru Ru Ru Ru Ru Ru Ru Ru Ru Ru Ru Ru Ru Ru Ru Ru Ru Ru Ru Ru Ru Ru Ru Ru Ru Ru Ru Ru Ru Ru Ru Ru Ru Ru Ru Ru Ru Ru Ru Ru Ru Ru Ru Ru Ru Ru Ru Ru Ru Ru Ru Ru Ru Ru Ru Ru Ru Ru Ru Ru Ru Ru Ru Ru Ru Ru Ru Ru Ru Ru Ru Ru Ru Ru Ru Ru Ru Ru Ru Ru Ru Ru Ru Ru Ru Ru Ru Ru Ru Ru Ru Ru Ru Ru Ru Ru Ru Ru Ru Ru Ru Ru Ru Ru Ru Ru Ru Ru Ru Ru Ru Ru Ru Ru Ru Ru Ru Ru Ru Ru Ru Ru Ru Ru Ru Ru P", "lowest_form_A": [[2.03, 2.2, 0.0], [0.68, 4.43, 0.0], [0.68, 0.77, 1.88], [0.68, 0.77, 26.98], [4.73, 2.2, 0.0], [3.38, 4.43, 0.0], [3.38, 0.77, 1.88], [3.38, 0.77, 26.98], [7.44, 2.2, 0.0], [6.08, 4.43, 0.0], [6.08, 0.77, 1.88], [6.08, 0.77, 26.98], [10.14, 2.2, 0.0], [8.79, 4.43, 0.0], [8.79, 0.77, 1.88], [8.79, 0.77, 26.98], [12.84, 2.2, 0.0], [11.49, 4.43, 0.0], [11.49, 0.77, 1.88], [11.49, 0.77, 26.98], [0.67, 3.34, 2.26], [2.03, 1.85, 3.95], [-0.68, 4.47, 4.28], [0.67, 2.98, 5.98], [2.03, 0.74, 6.33], [-0.68, 4.11, 8.02], [0.68, 1.86, 8.36], [2.02, 0.38, 10.07], [-0.67, 2.98, 10.39], [0.65, 1.54, 12.13], [0.66, 4.06, 12.56], [-0.68, 2.65, 14.49], [0.68, 0.4, 14.43], [0.67, 4.11, 16.34], [0.65, 1.55, 16.74], [-0.67, 3.0, 18.48], [2.02, 0.39, 18.8], [0.68, 1.88, 20.5], [-0.68, 4.12, 20.85], [2.03, 0.75, 22.54], [0.68, 2.99, 22.88], [-0.68, 4.48, 24.59], [2.03, 1.86, 24.91], [0.67, 3.34, 26.6], [3.38, 3.34, 2.26], [4.73, 1.85, 3.95], [2.03, 4.47, 4.28], [3.38, 2.98, 5.98], [4.73, 0.74, 6.33], [2.03, 4.1, 8.02], [3.38, 1.87, 8.38], [4.74, 0.38, 10.07], [2.02, 2.98, 10.42], [3.38, 1.51, 12.15], [3.38, 4.05, 12.55], [2.03, 2.63, 14.44], [3.38, 0.35, 14.45], [3.38, 4.09, 16.34], [3.38, 1.52, 16.73], [2.02, 3.0, 18.44], [4.73, 0.39, 18.8], [3.38, 1.89, 20.49], [2.03, 4.12, 20.83], [4.73, 0.75, 22.53], [3.38, 2.99, 22.88], [2.03, 4.48, 24.59], [4.73, 1.86, 24.91], [3.38, 3.34, 26.6], [6.08, 3.34, 2.26], [7.44, 1.85, 3.95], [4.73, 4.47, 4.28], [6.08, 2.98, 5.98], [7.43, 0.74, 6.33], [4.73, 4.1, 8.02], [6.07, 1.86, 8.36], [7.4, 0.36, 10.04], [4.73, 2.98, 10.42], [6.11, 1.54, 12.13], [6.09, 4.06, 12.56], [4.72, 2.63, 14.44], [6.08, 0.41, 14.43], [6.08, 4.11, 16.34], [6.1, 1.55, 16.74], [4.73, 3.0, 18.44], [7.42, 0.38, 18.8], [6.08, 1.88, 20.5], [4.73, 4.12, 20.83], [7.43, 0.75, 22.53], [6.08, 2.99, 22.88], [4.73, 4.48, 24.59], [7.44, 1.86, 24.91], [6.08, 3.34, 26.6], [8.79, 3.34, 2.26], [10.14, 1.85, 3.96], [7.44, 4.47, 4.28], [8.79, 2.98, 5.99], [10.14, 0.73, 6.33], [7.44, 4.11, 8.02], [8.79, 1.86, 8.37], [10.14, 0.34, 10.07], [7.43, 2.98, 10.39], [8.69, 1.38, 12.02], [8.68, 4.17, 12.42], [7.43, 2.65, 14.48], [8.79, 0.42, 14.45], [8.69, 4.17, 16.46], [8.71, 1.46, 16.81], [7.43, 3.0, 18.48], [10.14, 0.38, 18.78], [8.79, 1.88, 20.49], [7.44, 4.12, 20.85], [10.14, 0.74, 22.53], [8.79, 2.99, 22.88], [7.44, 4.48, 24.59], [10.14, 1.86, 24.91], [8.79, 3.34, 26.6], [11.49, 3.34, 2.26], [12.84, 1.85, 3.95], [10.14, 4.47, 4.28], [11.49, 2.98, 5.99], [12.84, 0.74, 6.33], [10.14, 4.11, 8.03], [11.49, 1.86, 8.37], [12.87, 0.36, 10.04], [10.14, 3.0, 10.38], [11.58, 1.38, 12.02], [11.59, 4.17, 12.42], [10.14, 2.66, 15.17], [11.48, 0.42, 14.45], [11.58, 4.17, 16.46], [11.56, 1.46, 16.81], [10.14, 3.01, 18.46], [12.86, 0.38, 18.8], [11.49, 1.88, 20.49], [10.14, 4.12, 20.84], [12.84, 0.75, 22.53], [11.49, 2.99, 22.88], [10.14, 4.47, 24.58], [12.84, 1.86, 24.91], [11.49, 3.34, 26.6], [3.38, -2.24, 13.09]], "top_of_the_easiest_route_A": [[2.03, 2.2, 0.0], [0.68, 4.43, 0.0], [0.68, 0.77, 1.88], [0.68, 0.77, 26.98], [4.73, 2.2, 0.0], [3.38, 4.43, 0.0], [3.38, 0.77, 1.88], [3.38, 0.77, 26.98], [7.44, 2.2, 0.0], [6.08, 4.43, 0.0], [6.08, 0.77, 1.88], [6.08, 0.77, 26.98], [10.14, 2.2, 0.0], [8.79, 4.43, 0.0], [8.79, 0.77, 1.88], [8.79, 0.77, 26.98], [12.84, 2.2, 0.0], [11.49, 4.43, 0.0], [11.49, 0.77, 1.88], [11.49, 0.77, 26.98], [0.67, 3.34, 2.26], [2.02, 1.86, 3.95], [-0.69, 4.47, 4.27], [0.66, 2.99, 5.98], [2.01, 0.74, 6.34], [-0.71, 4.11, 8.01], [0.64, 1.88, 8.37], [2.0, 0.42, 9.98], [-0.74, 2.99, 10.42], [0.55, 1.59, 12.16], [0.6, 4.03, 12.58], [-0.62, 2.61, 14.5], [0.7, 0.39, 14.44], [0.71, 4.11, 16.35], [0.7, 1.52, 16.74], [-0.65, 3.0, 18.47], [2.05, 0.38, 18.78], [0.7, 1.87, 20.5], [-0.66, 4.11, 20.84], [2.04, 0.74, 22.54], [0.69, 2.98, 22.88], [-0.67, 4.47, 24.59], [2.04, 1.86, 24.91], [0.68, 3.34, 26.6], [3.37, 3.34, 2.26], [4.72, 1.86, 3.95], [2.02, 4.47, 4.28], [3.36, 2.99, 5.98], [4.71, 0.74, 6.32], [2.01, 4.1, 8.02], [3.37, 1.88, 8.37], [4.71, 0.38, 10.1], [2.0, 2.99, 10.43], [3.42, 1.56, 12.15], [3.42, 4.02, 12.58], [2.04, 2.65, 14.48], [3.37, 0.37, 14.44], [3.39, 4.1, 16.35], [3.41, 1.52, 16.74], [2.05, 2.99, 18.45], [4.75, 0.38, 18.81], [3.39, 1.88, 20.49], [2.05, 4.11, 20.84], [4.75, 0.74, 22.53], [3.39, 2.98, 22.88], [2.04, 4.47, 24.59], [4.74, 1.86, 24.91], [3.38, 3.34, 26.6], [6.08, 3.34, 2.26], [7.43, 1.86, 3.96], [4.72, 4.47, 4.28], [6.07, 2.98, 5.97], [7.42, 0.74, 6.33], [4.72, 4.11, 8.02], [6.05, 1.88, 8.36], [7.31, 0.35, 10.02], [4.74, 2.98, 10.42], [6.08, 1.48, 12.14], [6.07, 4.08, 12.54], [4.71, 2.59, 14.44], [6.06, 0.37, 14.46], [6.1, 4.12, 16.41], [6.12, 1.51, 16.77], [4.76, 3.0, 18.46], [7.46, 0.37, 18.79], [6.1, 1.87, 20.49], [4.75, 4.11, 20.84], [7.45, 0.74, 22.53], [6.1, 2.98, 22.88], [4.74, 4.47, 24.59], [7.44, 1.85, 24.91], [6.09, 3.34, 26.6], [8.78, 3.34, 2.26], [10.13, 1.86, 3.96], [7.43, 4.47, 4.28], [8.77, 2.98, 5.99], [10.12, 0.74, 6.33], [7.41, 4.11, 8.03], [8.76, 1.87, 8.38], [10.2, 0.35, 10.03], [7.41, 3.0, 10.4], [8.75, 1.11, 11.86], [8.73, 4.43, 12.28], [7.27, 2.63, 14.66], [8.8, 0.42, 14.43], [8.8, 4.12, 16.41], [8.82, 1.5, 16.78], [7.46, 2.99, 18.47], [10.16, 0.37, 18.78], [8.81, 1.86, 20.49], [7.46, 4.11, 20.84], [10.15, 0.74, 22.53], [8.8, 2.98, 22.88], [7.45, 4.47, 24.59], [10.15, 1.85, 24.91], [8.79, 3.34, 26.6], [11.48, 3.35, 2.26], [12.84, 1.86, 3.95], [10.13, 4.47, 4.28], [11.48, 2.98, 5.98], [12.83, 0.74, 6.33], [10.12, 4.11, 8.03], [11.47, 1.87, 8.36], [12.81, 0.39, 10.11], [10.1, 3.0, 10.4], [11.43, 1.48, 12.13], [11.46, 4.07, 12.56], [10.41, 2.64, 14.88], [11.54, 0.37, 14.46], [11.56, 4.16, 16.47], [11.55, 1.46, 16.82], [10.17, 2.99, 18.47], [12.89, 0.37, 18.81], [11.51, 1.87, 20.49], [10.16, 4.11, 20.84], [12.86, 0.74, 22.53], [11.5, 2.98, 22.88], [10.15, 4.47, 24.59], [12.85, 1.86, 24.91], [11.5, 3.34, 26.6], [2.26, -2.25, 13.3]]}, "run_times": ["search for forms and paths on the learned potential PET-MAD, 23 runs (95 to 141 atoms): 2 to 1,724 s each on 8 vCPUs (AMD EPYC, Intel Xeon).", "search for forms and paths on the learned potential PET-MAD, 2 runs (139 to 141 atoms): 824 to 2,693 s each on 16 vCPUs (AMD EPYC).", "r²SCAN relaxations of forms, paths and saddles in the DFT code, 32 runs (95 to 141 atoms): 143 to 4,629 s each on 8 vCPUs (AMD EPYC, AMD EPYC 9755, Intel Xeon).", "r²SCAN single point, with a search for lower electronic states, in the DFT code, 2 runs (140 atoms): 725 to 1,043 s each on 16 vCPUs (AMD EPYC, Intel Xeon).", "PBEsol stresses of the perfect crystal, for its lattice, in the DFT code (2 atoms): 13 s on 16 vCPUs (AMD EPYC).", "PBEsol single point, with a search for lower electronic states, in the DFT code, 9 runs (139 to 141 atoms): 22 to 47 s each on one H100.", "RPBE stresses of the perfect crystal, for its lattice, in the DFT code (2 atoms): 13 s on 16 vCPUs (AMD EPYC).", "RPBE single point, with a search for lower electronic states, in the DFT code, 9 runs (139 to 141 atoms): 24 to 44 s each on one H100.", "r²SCAN relaxations of forms, paths and saddles in the DFT code, in which at least one calculation stopped for want of memory, 14 runs: 652 to 1,969 s each on 8 vCPUs (AMD EPYC, AMD EPYC 9755, Intel Xeon).", "r²SCAN relaxations of forms, paths and saddles in the DFT code, 14 runs (139 to 141 atoms): 418 to 3,985 s each on 16 vCPUs (AMD EPYC, AMD EPYC 9755, Intel Xeon, Intel Xeon 6975P-C, Intel Xeon Platinum 8488C).", "r²SCAN single point, with a search for lower electronic states, in the DFT code, 15 runs (139 to 141 atoms): 47 to 66 s each on one H100.", "PBEsol single point, with a search for lower electronic states, in the DFT code (140 atoms): 348 s on 16 vCPUs (AMD EPYC).", "RPBE single point, with a search for lower electronic states, in the DFT code (140 atoms): 343 s on 16 vCPUs (AMD EPYC).", "r²SCAN single point, with a search for lower electronic states, in the DFT code, 9 runs (95 to 97 atoms): 567 to 1,346 s each on 8 vCPUs (AMD EPYC, Intel Xeon).", "PBEsol single point, with a search for lower electronic states, in the DFT code, 6 runs (95 to 97 atoms): 238 to 523 s each on 8 vCPUs (AMD EPYC, AMD EPYC 9755).", "RPBE single point, with a search for lower electronic states, in the DFT code, 6 runs (95 to 97 atoms): 251 to 505 s each on 8 vCPUs (AMD EPYC, AMD EPYC 9755)."]}